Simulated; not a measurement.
{"material": "Fm-3m CaF₂(111) on P-3m1 Bi₄GeTe₇(0001)", "family": "junctions of semiconductors and insulators", "design": {"substrate": "Bi4GeTe7", "film": "CaF2", "fit": 1}, "method": "Our DFT code. r²SCAN+rVV10 with PAW at 480 eV and a dipole correction, on two stoichiometric slabs that meet at one interface, in vacuum. A metal's slab is about 12 Å thick, and another's about 18 to 22 Å, or less in the densest crystals. The learned potential PET-MAD, with D3, thins the strained film, relaxes each slab's far face, and searches the placings of a few stored endings. It moves a magnetic metal, and some other magnets, only as a whole, and those thin as a usual metal does. For up to three pairs of endings, DFT then relaxes up to 6 Å on each side of the interface, with the rest of the film rigid, and the same atoms of each slab alone. The values are those of the pair with the highest work of separation less the cost of its two cuts, which is the potential's less what the bare slabs gain in DFT. Band edges are the unstrained bulk crystals' in HSE06, plus spin–orbit shifts from r²SCAN in VASP where an element is as heavy as Cu (in a magnet, only with Se, Br, Te or I). They are lined up by the atoms' potentials in each slab's middle, and followed to the interface along any field there. Where a metal's carriers enter r²SCAN's own bands, they are read just behind the relaxed atoms. The crystals were relaxed once beforehand in VASP's r²SCAN+rVV10, and PET-MAD ranked their faces.", "check_against_measurements": {"summary": "The valence offsets were compared with published measurements on 103 pairs, whatever face was measured, and the conduction offsets on 40, many of them derived from measured gaps. They were 0.91 and 0.93 eV off (root mean square). Half of the valence offsets were within 0.38 eV, but 19 missed by over 1 eV, and the worst by 3.9 eV. Sorted afterwards, those with a face that is said to be made neutral by a partly filled plane, or with a warning of a field, did no better than predicting no change, and those with a gap of over 6 eV were about 1.2 eV off. The work and the dipole are unchecked. About a fifth of the library was added after this comparison: most of its magnets, ordered alloys and semimetals, every crystal of over 24 atoms, and those with Pr, Nd or a noble gas.", "properties": {"valence offset": {"bar": "missed, with a mean error in a change of 0.92 eV, against a bar of 0.35 and 1.76 for predicting no change", "least_change_taken_as_resolved": "0.95 eV"}, "conduction offset": {"bar": "missed, with a mean error in a change of 0.70 eV, against a bar of 0.35 and 1.42 for predicting no change", "least_change_taken_as_resolved": "0.95 eV"}}}, "known_limit": "Our DFT code often warns that a k-mesh, which is shifted off Γ, lacks the crystal's symmetry. For 107 bulk crystals with that warning, the HSE06 gaps were within 0.1 eV of VASP's. Its effect on the slabs is untested.", "no_result": "The band edges of bulk Bi₄GeTe₇ couldn't be calculated, so no DFT was run on the interface. The electrons did not reach self-consistency.", "run_times": ["structure search with the learned potential PET-MAD and D3 (108 atoms): 179 s on 16 vCPUs (AMD EPYC).", "r²SCAN+rVV10 potentials and edges of a bulk crystal in our DFT code, 2 runs (3 to 12 atoms): 7 to 9 s each on 16 vCPUs (AMD EPYC, Intel Xeon).", "HSE06 band edges of a bulk crystal in our DFT code, 2 runs (3 to 12 atoms): 5 to 29 s each on 16 vCPUs (AMD EPYC, Intel Xeon).", "a step, with no result: 416 s on 16 vCPUs (AMD EPYC)."]}